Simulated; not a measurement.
{"formula": "CaSc3Pt8", "space_group": "R3m", "property": "orbital make-up of the electronic states", "method": {"name": "r²SCAN, with Löwdin's projections of the states", "program": "our DFT code", "known_error": "In our tests on 61 crystals, our DFT code and VASP agreed within 0.05 eV on a centre and 1 point on a share nine times in ten, but another choice of orbitals often changes a share by 10 to 60% of itself, and typically moves a centre by 0.1 eV, or by 0.3 for an early metal's d and 0.7 for a metal's p."}, "notes": ["Our DFT code projects the states on free atoms' orbitals, made orthogonal by Löwdin's method, and our own script averages over energy, so counts and shares are approximate.", "A shell's centre is the mean energy of the middle 80% of its filled states, over all its element's atoms, and its marks are the means around their 10% and 90% points. Its count includes its share of the bonds, so a formally empty shell has one too.", "Energies are from the Fermi level, and states are counted down to −12 eV, or −17 for Sc 3d. A shell may have gaps between its marks, so its centre is a mean and needn't be a level. Weight in a distant band can pull a mark far out, and the centre too.", "Densities of states are of both spins, and are converged to about 5%, except beside narrow peaks and in dips. Those at the Fermi level are averaged over about 0.1 eV, so beside a steep edge they take in its tail.", "The rest of the states lies in shells that aren't named, such as most elements' outer s, or in no orbital, as between the atoms. Most metals' empty p shells aren't projected on, so their neighbours' counts and shares take in part of that weight.", "The empty d shell of Ca is projected on for the shares, and not for the counts.", "The d shells of Ca and Sc are wide enough to take in part of the neighbours' states, so their weight in the filled states and at the Fermi level can be too high.", "These states are calculated without spin–orbit coupling, which would split Pt 5d."], "values": {"filled_shells": {"Sc 3d": {"electrons_per_atom": 1.8, "centre_eV": -2.56, "lower_mark_eV": -5.6, "upper_mark_eV": -0.2}, "Pt 5d": {"electrons_per_atom": 9.0, "centre_eV": -3.7, "lower_mark_eV": -5.9, "upper_mark_eV": -1.4}}, "states_at_the_fermi_level_per_eV_per_atom": 0.6, "mean_states_per_eV_per_atom_in_ranges_from_the_fermi_level": {"−1.5 to 0 eV": 0.63, "−0.3 to 0 eV": 0.81, "0 to 0.3 eV": 0.7, "0 to 1.5 eV": 0.82}, "shares_at_the_fermi_level_percent": {"Pt 5d": 39, "Sc 3d": 30, "Ca 3d": 4, "the rest": 27}, "states_at_the_fermi_level_per_eV_per_atom_of_its_element": {"Ca 3d": 0.28, "Sc 3d": 0.71, "Pt 5d": 0.35}}, "structure": {"cell": {"a": 5.313, "c": 26.033}, "sites": [["Ca", "3a", 0, 0, 0], ["Sc", "3a", 0, 0, 0.1268], ["Sc", "3a", 0, 0, 0.5001], ["Sc", "3a", 0, 0, 0.6216], ["Pt", "3a", 0, 0, 0.3126], ["Pt", "3a", 0, 0, 0.8125], ["Pt", "9b", 0.1657, 0.8343, 0.3974], ["Pt", "9b", 0.1677, 0.8323, 0.8944]], "relaxed_in": "r²SCAN", "starting_structure": "a guess, made by putting other elements into a known structure and scaling its cell"}, "ground_state": {"method": "r²SCAN", "program": "our DFT code", "energy_above_hull_meV_per_atom": 171, "magnetic_order": "none"}, "notes_on_the_results": {"notes": ["Within 1.5 eV of the Fermi level the density of states, per eV and atom and averaged over about 0.1 eV, is highest (1.70) at +1.00 eV. Within 1.5 eV of the Fermi level it is lowest (0.32) at +0.75 eV."]}, "run_times": {"this_property": ["Our DFT code, r²SCAN single point with density of states, 2 runs (12 atoms, 8×8×8 k-mesh, 15×15×15 k-mesh for the density of states): 51 s to 3.1 min each on 16 vCPUs.", "Of these, the runs added for the analysis of the shells (methods run: r²SCAN) used 50 vCPU-minutes.", "Of these, the runs added for the analysis of the Fermi level (methods run: r²SCAN) used 14 vCPU-minutes.", "A calculation may also rest on runs that weren't added for it."]}}